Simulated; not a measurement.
{"series": "Thermal ALD from Rh(MeCp)(chd) and O2 and then H2", "what_changes": "the film or its face", "about": "These values are gathered from the members' own records, and the series may have further members that aren't given here. A pair of members is compared in the methods that have both. The methods disagree on it if two put it in opposite orders, each by more than any stated margin, and it's otherwise too close to tell if one is within that margin. Signs are counted likewise. A percentage is null where the mean size is within the margin. Agreement between methods doesn't show that they're right.", "quantities": [{"quantity": "the lowest temperature at which the film grows, limited or not, in K", "methods_and_checks": ["Our own mean-field simulations of thermal ALD on one face of the film, every 25 °C from 50 to 650 °C, with rate constants from plane-wave DFT: rev-vdW-DF2's structures and vibrations, and each functional's single points. Doses are 10 Pa of the precursor for 2 s and 100 Pa of each co-reactant for 10 s. optB88-vdW is close kin to rev-vdW-DF2, and RPBE has no dispersion, which can give a molecule a false barrier to landing. The model has only the film's own surface and buries free carbon only where a quantity says so, so it can miss the decomposition that ends a real window. It assumes that by-products never return, so that an uphill cycle can run, that a dose of Si or B limits itself, and that just one layer of a compound film can react in a cycle, and mixes freely. It also assumes that H and a co-reactant's own species don't crowd the precursor's, though in DFT's layers they do. Many windows rest on that, so a note gives rev-vdW-DF2's value with shared crowding where it differs. Each cycle has its own list of steps, whose choice can change a carbon-bearing precursor's growth hundreds of times, and decide whether there is any. A full layer can jam, since a step's products need their whole size in it, which can give a false lack of growth. Growth can be very sensitive to those sizes: making one residue 7% smaller cut one cycle's a hundredfold, and giving fragments that differ only in H their own sizes, in place of one, moved some onsets by over 200 K, in several functionals alike. Growth counts as the film's where it's near its composition, the precursor doesn't go on depositing with its residues, and no one foreign solid stays favoured, with over one atom a nm² of its foreign elements on the face, through all the doses (in unlimited growth, the precursor's) of the last cycle, or of most of the last ones where they swing. One usually is after some dose, so a real film may be impure. Growth doesn't count as self-limited where a longer dose of the precursor, or of a co-reactant with Al or Zn, was found to raise the deposit steeply, to several layers. All four functionals put every checked deposition from a halide, a carbonyl or RuO4 too far uphill, by about half of its enthalpy's mean size, so a lack of growth, or etching, may be false even where they agree. This model missed our pass mark against published processes (70% of each outcome right, and temperatures within 50 K, better than guessing their median and 75% in order). So did an earlier version, whose cases guided its changes. It ran at its own doses, on flat faces, and is fitted to no case, but wasn't built blind to any. Growth counted, self-limited or not, at any temperature that the paper tried, unless one foreign solid stayed favoured. The figures are rev-vdW-DF2's. Its new cases are too few for a pass. Of 6 processes that grew the metal, it grew it in 3, but all of those are just old cases with one more dose. In 6 that grew an oxide or a nitride, it grew no metal, but nothing else either. For 7 precursors, its temperatures of decomposition were a mean 219 K from the published ones (42% of the absolute temperature; +162 K with its sign), or 120 K (23%; +40 K) if their carbon can become graphite, against 85 K for guessing their median. Many of the published ones are only upper bounds, and one is disputed. On the old cases, which are no test of the changes, it grew the metal in 19 of the 24 that did (RPBE in 4, and rev-vdW-DF2 in 2 if every adsorbate crowds every other), and wrongly in 3 of the 11 that didn't. It was off by 78 K (16%; +58 K) in 18 lowest reported temperatures of growth, against 47 K for guessing, and by 267 K (50%; +255 K) in 8 of decomposition, or 126 K (24%; +37 K) with graphite, against 86 K. Temperatures outside 50 to 650 °C count as those ends, and without graphite 9 of the 15 precursors didn't decompose below 650 °C. Most of the processes that grew the metal burn the ligands of Ru, Rh or Ir, and none confirms the model's growth from a chloride, or of a silicide or an aluminide. The model also missed our pass mark on published processes for Co, Cu, Ni, Pt, W and four nitrides, with no silicide or aluminide among them. They were listed beforehand, but the model was then changed after runs on closely related cycles, and a few weren't calculated. In rev-vdW-DF2 it grew the metal in 13 of 15 that did (7 if every adsorbate crowds every other, and 4 in RPBE), though two of those were only a Cu precursor's own decomposition. The count stayed at 13 until more of nitrogen's steps were added, which made it 14, but that came after these results had been seen, so the gain is no test. It grew the metal in just 2 of 12 more that had been set aside as poorer tests. It grew a conducting nitride in 2 of 10 that did, and only from 450 °C. Of 28 that gave an oxide, another nitride or nothing, it wrongly grew the conductor in 11 (4 with that crowding), and nothing in 14. With O₂ or O₃ as the only co-reactant, all 12 processes of Co, Cu, Ni and W really gave oxides, but it gave the metal in 7. It was off by a mean 122 K (23% of the absolute temperature; +89 K with its sign) in 11 lowest reported temperatures of growth, most of all on the nitrides, against 79 K for guessing their median. In 11 temperatures of decomposition, many only bounds and none on Cu or Ni, it was off by 264 K (51%; +264 K), or 135 K (26%; +84 K) with graphite, against 66 K. Those figures count as 650 °C the 2 that didn't grow below that, and the 7 that didn't decompose (1 with graphite)."], "members": [{"member": "Rh(100)", "note": "None up to 923 K in RPBE. With shared crowding, 323 K. At 275 °C rev-vdW-DF2 favours solid C after Rh(MeCp)(chd), by 0.66 eV an atom; and RhO2 after O2, by 0.46 eV an atom. The model keeps such atoms on top, for another dose to remove, so a real film may be less pure, or that solid. The precursor's carbon has no sink in the model's main runs, so any that stays shuts the face, and limits the growth by assumption. A lack of deposition by the precursor alone, or a window's upper end, is therefore no sign that it's stable. In the other limit, if its carbon can also become graphite with no barrier, which may be too easy, the precursor alone first goes on depositing at 275 °C in rev-vdW-DF2. Only bare C atoms and chains become graphite, so any other fragments can jam the face, and delay that by over 100 K. RhO2 leaves as fast as its vapour pressure in the model allows at 350 to 425 °C in RPBE. That rate is an upper bound, and the pressure can be several powers of ten off, so any etching, onset or end of growth there is unsure. At 200 °C in optB88-vdW the cycles don't settle, but swing, and their mean is given. Such swings need the model's uniform layer, and may not be real. Up to 400 °C the film is etched as RhO2 in only some functionals (375 to 400 °C in RPBE), so that may be their error. At 375 °C that gas's vapour pressure is about 1e-17 Pa in rev-vdW-DF2, 1e-23 Pa in r²SCAN+rVV10, 1e-18 Pa in optB88-vdW and 1e-5 Pa in RPBE. Near or below the simulated amounts of O*, DFT's layers rebuild the face or react, so their saturation is unsure, and a real face may go on reacting.", "rev-vdW-DF2": 423.0, "r²SCAN+rVV10": 348.0, "optB88-vdW": 373.0}, {"member": "Rh(111)", "note": "None up to 923 K in RPBE. With shared crowding, 548 K. At 250 °C rev-vdW-DF2 favours solid C after Rh(MeCp)(chd), by 0.98 eV an atom; and RhO2 after O2, by 0.38 eV an atom. The model keeps such atoms on top, for another dose to remove, so a real film may be less pure, or that solid. The precursor's carbon has no sink in the model's main runs, so any that stays shuts the face, and limits the growth by assumption. A lack of deposition by the precursor alone, or a window's upper end, is therefore no sign that it's stable. In the other limit, if its carbon can also become graphite with no barrier, which may be too easy, the precursor alone first goes on depositing at 375 °C in rev-vdW-DF2. Only bare C atoms and chains become graphite, so any other fragments can jam the face, and delay that by over 100 K. RhO2 leaves as fast as its vapour pressure in the model allows at 350 to 400 °C in RPBE. That rate is an upper bound, and the pressure can be several powers of ten off, so any etching, onset or end of growth there is unsure. At 150 °C in r²SCAN+rVV10 the cycles don't settle, but swing, and their mean is given. Such swings need the model's uniform layer, and may not be real. Up to 400 °C the film is etched as RhO2 in only some functionals (375 to 400 °C in RPBE), so that may be their error. At 375 °C that gas's vapour pressure is about 1e-17 Pa in rev-vdW-DF2, 1e-23 Pa in r²SCAN+rVV10, 1e-18 Pa in optB88-vdW and 1e-5 Pa in RPBE.", "rev-vdW-DF2": 373.0, "r²SCAN+rVV10": 423.0, "optB88-vdW": 373.0}, {"member": "Rh(211)", "note": "None up to 923 K in RPBE. With shared crowding, 498 K. The cycles already deposit from 323 K in rev-vdW-DF2 (solid C), 373 K in r²SCAN+rVV10 (solid C) and 323 K in optB88-vdW (solid C), and only the favouring of that solid keeps this from counting. How much of it would form wasn't calculated. At 250 °C rev-vdW-DF2 favours solid C after Rh(MeCp)(chd), by 0.93 eV an atom; and RhO2 after O2, by 0.48 eV an atom. The model keeps such atoms on top, for another dose to remove, so a real film may be less pure, or that solid. At 125 °C in rev-vdW-DF2; 475 °C in optB88-vdW the deposit rises in step with the precursor's dose, though the precursor alone deposits almost nothing. That run has only the shared steps, and may crowd the precursor's own O, N or Si differently, so either result may be false. In the model all sites are alike, and each fragment and top has the best place that was found, so on this face every site can act as the step's edge, and the terraces have no paths of their own. As the precursor lands, a ligand already lets go of much of its hold on the metal, so its binding includes that, and its first barriers aren't those of the whole molecule. Whether a search finds such a form is partly chance, and can make similar precursors' binding differ by over 2 eV. The precursor's carbon has no sink in the model's main runs, so any that stays shuts the face, and limits the growth by assumption. A lack of deposition by the precursor alone, or a window's upper end, is therefore no sign that it's stable. In the other limit, if its carbon can also become graphite with no barrier, which may be too easy, the precursor alone first goes on depositing at 100 °C in rev-vdW-DF2. Only bare C atoms and chains become graphite, so any other fragments can jam the face, and delay that by over 100 K. RhO2 leaves as fast as its vapour pressure in the model allows at 350 to 425 °C in RPBE. That rate is an upper bound, and the pressure can be several powers of ten off, so any etching, onset or end of growth there is unsure. Growth counts as self-limited at 500 to 550 °C in optB88-vdW, though it's unlimited at a lower temperature. Only thresholds tell the two apart, so it may still rise in step with the dose. Growth counts as self-limited at 175 to 250 and 350 to 425 °C in rev-vdW-DF2, but may not be saturated, since at up to 100 K less the deposit rises steeply with a longer dose. At 50 °C in RPBE the cycles don't settle, but swing, and their mean is given. Such swings need the model's uniform layer, and may not be real. Up to 400 °C the film is etched as RhO2 in only some functionals (375 to 400 °C in RPBE), so that may be their error. At 375 °C that gas's vapour pressure is about 1e-17 Pa in rev-vdW-DF2, 1e-23 Pa in r²SCAN+rVV10, 1e-18 Pa in optB88-vdW and 1e-5 Pa in RPBE. Near or below the simulated amounts of O*, DFT's layers rebuild the face or react, so their saturation is unsure, and a real face may go on reacting.", "rev-vdW-DF2": 373.0, "r²SCAN+rVV10": 398.0, "optB88-vdW": 398.0}], "agreement": {"margin": 25.0, "all methods": {"on_each_member's_sign": {"agree": 3, "disagree": 0}, "on_each_pair's_order": {"agree": 0, "disagree": 2, "too_close_to_tell": 1}}, "r²SCAN+rVV10 against rev-vdW-DF2": {"on_each_member's_sign": {"agree": 3, "disagree": 0}, "on_each_pair's_order": {"agree": 0, "disagree": 2, "too_close_to_tell": 1}, "mean_difference": 0.0, "mean_absolute_difference_as_percent_of_the_mean_size": 12.8, "mean_absolute_difference_in_changes_between_members_as_percent_of_their_mean_size": 250.0}, "optB88-vdW against rev-vdW-DF2": {"on_each_member's_sign": {"agree": 3, "disagree": 0}, "on_each_pair's_order": {"agree": 0, "disagree": 0, "too_close_to_tell": 3}, "mean_difference": -8.33, "mean_absolute_difference_as_percent_of_the_mean_size": 6.4, "mean_absolute_difference_in_changes_between_members_as_percent_of_their_mean_size": 150.0}}}, {"quantity": "the lowest temperature at which the precursor by itself goes on depositing its metal, or a carbide, nitride, oxide or phosphide of it, in K", "methods_and_checks": ["Our own mean-field simulations of thermal ALD on one face of the film, every 25 °C from 50 to 650 °C, with rate constants from plane-wave DFT: rev-vdW-DF2's structures and vibrations, and each functional's single points. Doses are 10 Pa of the precursor for 2 s and 100 Pa of each co-reactant for 10 s. optB88-vdW is close kin to rev-vdW-DF2, and RPBE has no dispersion, which can give a molecule a false barrier to landing. The model has only the film's own surface and buries free carbon only where a quantity says so, so it can miss the decomposition that ends a real window. It assumes that by-products never return, so that an uphill cycle can run, that a dose of Si or B limits itself, and that just one layer of a compound film can react in a cycle, and mixes freely. It also assumes that H and a co-reactant's own species don't crowd the precursor's, though in DFT's layers they do. Many windows rest on that, so a note gives rev-vdW-DF2's value with shared crowding where it differs. Each cycle has its own list of steps, whose choice can change a carbon-bearing precursor's growth hundreds of times, and decide whether there is any. A full layer can jam, since a step's products need their whole size in it, which can give a false lack of growth. Growth can be very sensitive to those sizes: making one residue 7% smaller cut one cycle's a hundredfold, and giving fragments that differ only in H their own sizes, in place of one, moved some onsets by over 200 K, in several functionals alike. Growth counts as the film's where it's near its composition, the precursor doesn't go on depositing with its residues, and no one foreign solid stays favoured, with over one atom a nm² of its foreign elements on the face, through all the doses (in unlimited growth, the precursor's) of the last cycle, or of most of the last ones where they swing. One usually is after some dose, so a real film may be impure. Growth doesn't count as self-limited where a longer dose of the precursor, or of a co-reactant with Al or Zn, was found to raise the deposit steeply, to several layers. All four functionals put every checked deposition from a halide, a carbonyl or RuO4 too far uphill, by about half of its enthalpy's mean size, so a lack of growth, or etching, may be false even where they agree. This model missed our pass mark against published processes (70% of each outcome right, and temperatures within 50 K, better than guessing their median and 75% in order). So did an earlier version, whose cases guided its changes. It ran at its own doses, on flat faces, and is fitted to no case, but wasn't built blind to any. Growth counted, self-limited or not, at any temperature that the paper tried, unless one foreign solid stayed favoured. The figures are rev-vdW-DF2's. Its new cases are too few for a pass. Of 6 processes that grew the metal, it grew it in 3, but all of those are just old cases with one more dose. In 6 that grew an oxide or a nitride, it grew no metal, but nothing else either. For 7 precursors, its temperatures of decomposition were a mean 219 K from the published ones (42% of the absolute temperature; +162 K with its sign), or 120 K (23%; +40 K) if their carbon can become graphite, against 85 K for guessing their median. Many of the published ones are only upper bounds, and one is disputed. On the old cases, which are no test of the changes, it grew the metal in 19 of the 24 that did (RPBE in 4, and rev-vdW-DF2 in 2 if every adsorbate crowds every other), and wrongly in 3 of the 11 that didn't. It was off by 78 K (16%; +58 K) in 18 lowest reported temperatures of growth, against 47 K for guessing, and by 267 K (50%; +255 K) in 8 of decomposition, or 126 K (24%; +37 K) with graphite, against 86 K. Temperatures outside 50 to 650 °C count as those ends, and without graphite 9 of the 15 precursors didn't decompose below 650 °C. Most of the processes that grew the metal burn the ligands of Ru, Rh or Ir, and none confirms the model's growth from a chloride, or of a silicide or an aluminide. The model also missed our pass mark on published processes for Co, Cu, Ni, Pt, W and four nitrides, with no silicide or aluminide among them. They were listed beforehand, but the model was then changed after runs on closely related cycles, and a few weren't calculated. In rev-vdW-DF2 it grew the metal in 13 of 15 that did (7 if every adsorbate crowds every other, and 4 in RPBE), though two of those were only a Cu precursor's own decomposition. The count stayed at 13 until more of nitrogen's steps were added, which made it 14, but that came after these results had been seen, so the gain is no test. It grew the metal in just 2 of 12 more that had been set aside as poorer tests. It grew a conducting nitride in 2 of 10 that did, and only from 450 °C. Of 28 that gave an oxide, another nitride or nothing, it wrongly grew the conductor in 11 (4 with that crowding), and nothing in 14. With O₂ or O₃ as the only co-reactant, all 12 processes of Co, Cu, Ni and W really gave oxides, but it gave the metal in 7. It was off by a mean 122 K (23% of the absolute temperature; +89 K with its sign) in 11 lowest reported temperatures of growth, most of all on the nitrides, against 79 K for guessing their median. In 11 temperatures of decomposition, many only bounds and none on Cu or Ni, it was off by 264 K (51%; +264 K), or 135 K (26%; +84 K) with graphite, against 66 K. Those figures count as 650 °C the 2 that didn't grow below that, and the 7 that didn't decompose (1 with graphite)."], "members": [{"member": "Rh(100)", "note": "No temperature can be given in rev-vdW-DF2, r²SCAN+rVV10, optB88-vdW and RPBE. The precursor's carbon has no sink in the model's main runs, so any that stays shuts the face, and limits the growth by assumption. A lack of deposition by the precursor alone, or a window's upper end, is therefore no sign that it's stable. In the other limit, if its carbon can also become graphite with no barrier, which may be too easy, the precursor alone first goes on depositing at 275 °C in rev-vdW-DF2. Only bare C atoms and chains become graphite, so any other fragments can jam the face, and delay that by over 100 K."}, {"member": "Rh(111)", "note": "No temperature can be given in rev-vdW-DF2, r²SCAN+rVV10 and RPBE. The precursor's carbon has no sink in the model's main runs, so any that stays shuts the face, and limits the growth by assumption. A lack of deposition by the precursor alone, or a window's upper end, is therefore no sign that it's stable. In the other limit, if its carbon can also become graphite with no barrier, which may be too easy, the precursor alone first goes on depositing at 375 °C in rev-vdW-DF2. Only bare C atoms and chains become graphite, so any other fragments can jam the face, and delay that by over 100 K.", "optB88-vdW": 848.0}, {"member": "Rh(211)", "note": "No temperature can be given in r²SCAN+rVV10 and RPBE. Perhaps lower in optB88-vdW. With shared crowding, 323 K. At 125 °C in rev-vdW-DF2; 475 °C in optB88-vdW the deposit rises in step with the precursor's dose, though the precursor alone deposits almost nothing. That run has only the shared steps, and may crowd the precursor's own O, N or Si differently, so either result may be false. In the model all sites are alike, and each fragment and top has the best place that was found, so on this face every site can act as the step's edge, and the terraces have no paths of their own. As the precursor lands, a ligand already lets go of much of its hold on the metal, so its binding includes that, and its first barriers aren't those of the whole molecule. Whether a search finds such a form is partly chance, and can make similar precursors' binding differ by over 2 eV. The precursor's carbon has no sink in the model's main runs, so any that stays shuts the face, and limits the growth by assumption. A lack of deposition by the precursor alone, or a window's upper end, is therefore no sign that it's stable. In the other limit, if its carbon can also become graphite with no barrier, which may be too easy, the precursor alone first goes on depositing at 100 °C in rev-vdW-DF2. Only bare C atoms and chains become graphite, so any other fragments can jam the face, and delay that by over 100 K.", "rev-vdW-DF2": 448.0, "optB88-vdW": 323.0}]}, {"quantity": "the lowest temperature at which one dose of the precursor by itself leaves a C atom a nm² in broken ligands, in K", "methods_and_checks": ["Our own mean-field simulations of thermal ALD on one face of the film, every 25 °C from 50 to 650 °C, with rate constants from plane-wave DFT: rev-vdW-DF2's structures and vibrations, and each functional's single points. Doses are 10 Pa of the precursor for 2 s and 100 Pa of each co-reactant for 10 s. optB88-vdW is close kin to rev-vdW-DF2, and RPBE has no dispersion, which can give a molecule a false barrier to landing. The model has only the film's own surface and buries free carbon only where a quantity says so, so it can miss the decomposition that ends a real window. It assumes that by-products never return, so that an uphill cycle can run, that a dose of Si or B limits itself, and that just one layer of a compound film can react in a cycle, and mixes freely. It also assumes that H and a co-reactant's own species don't crowd the precursor's, though in DFT's layers they do. Many windows rest on that, so a note gives rev-vdW-DF2's value with shared crowding where it differs. Each cycle has its own list of steps, whose choice can change a carbon-bearing precursor's growth hundreds of times, and decide whether there is any. A full layer can jam, since a step's products need their whole size in it, which can give a false lack of growth. Growth can be very sensitive to those sizes: making one residue 7% smaller cut one cycle's a hundredfold, and giving fragments that differ only in H their own sizes, in place of one, moved some onsets by over 200 K, in several functionals alike. Growth counts as the film's where it's near its composition, the precursor doesn't go on depositing with its residues, and no one foreign solid stays favoured, with over one atom a nm² of its foreign elements on the face, through all the doses (in unlimited growth, the precursor's) of the last cycle, or of most of the last ones where they swing. One usually is after some dose, so a real film may be impure. Growth doesn't count as self-limited where a longer dose of the precursor, or of a co-reactant with Al or Zn, was found to raise the deposit steeply, to several layers. All four functionals put every checked deposition from a halide, a carbonyl or RuO4 too far uphill, by about half of its enthalpy's mean size, so a lack of growth, or etching, may be false even where they agree. This model missed our pass mark against published processes (70% of each outcome right, and temperatures within 50 K, better than guessing their median and 75% in order). So did an earlier version, whose cases guided its changes. It ran at its own doses, on flat faces, and is fitted to no case, but wasn't built blind to any. Growth counted, self-limited or not, at any temperature that the paper tried, unless one foreign solid stayed favoured. The figures are rev-vdW-DF2's. Its new cases are too few for a pass. Of 6 processes that grew the metal, it grew it in 3, but all of those are just old cases with one more dose. In 6 that grew an oxide or a nitride, it grew no metal, but nothing else either. For 7 precursors, its temperatures of decomposition were a mean 219 K from the published ones (42% of the absolute temperature; +162 K with its sign), or 120 K (23%; +40 K) if their carbon can become graphite, against 85 K for guessing their median. Many of the published ones are only upper bounds, and one is disputed. On the old cases, which are no test of the changes, it grew the metal in 19 of the 24 that did (RPBE in 4, and rev-vdW-DF2 in 2 if every adsorbate crowds every other), and wrongly in 3 of the 11 that didn't. It was off by 78 K (16%; +58 K) in 18 lowest reported temperatures of growth, against 47 K for guessing, and by 267 K (50%; +255 K) in 8 of decomposition, or 126 K (24%; +37 K) with graphite, against 86 K. Temperatures outside 50 to 650 °C count as those ends, and without graphite 9 of the 15 precursors didn't decompose below 650 °C. Most of the processes that grew the metal burn the ligands of Ru, Rh or Ir, and none confirms the model's growth from a chloride, or of a silicide or an aluminide. The model also missed our pass mark on published processes for Co, Cu, Ni, Pt, W and four nitrides, with no silicide or aluminide among them. They were listed beforehand, but the model was then changed after runs on closely related cycles, and a few weren't calculated. In rev-vdW-DF2 it grew the metal in 13 of 15 that did (7 if every adsorbate crowds every other, and 4 in RPBE), though two of those were only a Cu precursor's own decomposition. The count stayed at 13 until more of nitrogen's steps were added, which made it 14, but that came after these results had been seen, so the gain is no test. It grew the metal in just 2 of 12 more that had been set aside as poorer tests. It grew a conducting nitride in 2 of 10 that did, and only from 450 °C. Of 28 that gave an oxide, another nitride or nothing, it wrongly grew the conductor in 11 (4 with that crowding), and nothing in 14. With O₂ or O₃ as the only co-reactant, all 12 processes of Co, Cu, Ni and W really gave oxides, but it gave the metal in 7. It was off by a mean 122 K (23% of the absolute temperature; +89 K with its sign) in 11 lowest reported temperatures of growth, most of all on the nitrides, against 79 K for guessing their median. In 11 temperatures of decomposition, many only bounds and none on Cu or Ni, it was off by 264 K (51%; +264 K), or 135 K (26%; +84 K) with graphite, against 66 K. Those figures count as 650 °C the 2 that didn't grow below that, and the 7 that didn't decompose (1 with graphite)."], "members": [{"member": "Rh(100)", "note": "None up to 923 K in RPBE. Perhaps lower in rev-vdW-DF2, r²SCAN+rVV10 and optB88-vdW. The precursor's carbon has no sink in the model's main runs, so any that stays shuts the face, and limits the growth by assumption. A lack of deposition by the precursor alone, or a window's upper end, is therefore no sign that it's stable. In the other limit, if its carbon can also become graphite with no barrier, which may be too easy, the precursor alone first goes on depositing at 275 °C in rev-vdW-DF2. Only bare C atoms and chains become graphite, so any other fragments can jam the face, and delay that by over 100 K.", "rev-vdW-DF2": 323.0, "r²SCAN+rVV10": 323.0, "optB88-vdW": 323.0}, {"member": "Rh(111)", "note": "None up to 923 K in RPBE. Perhaps lower in rev-vdW-DF2, r²SCAN+rVV10 and optB88-vdW. The precursor's carbon has no sink in the model's main runs, so any that stays shuts the face, and limits the growth by assumption. A lack of deposition by the precursor alone, or a window's upper end, is therefore no sign that it's stable. In the other limit, if its carbon can also become graphite with no barrier, which may be too easy, the precursor alone first goes on depositing at 375 °C in rev-vdW-DF2. Only bare C atoms and chains become graphite, so any other fragments can jam the face, and delay that by over 100 K.", "rev-vdW-DF2": 323.0, "r²SCAN+rVV10": 323.0, "optB88-vdW": 323.0}, {"member": "Rh(211)", "note": "Perhaps lower in rev-vdW-DF2, r²SCAN+rVV10, optB88-vdW and RPBE. At 125 °C in rev-vdW-DF2; 475 °C in optB88-vdW the deposit rises in step with the precursor's dose, though the precursor alone deposits almost nothing. That run has only the shared steps, and may crowd the precursor's own O, N or Si differently, so either result may be false. In the model all sites are alike, and each fragment and top has the best place that was found, so on this face every site can act as the step's edge, and the terraces have no paths of their own. As the precursor lands, a ligand already lets go of much of its hold on the metal, so its binding includes that, and its first barriers aren't those of the whole molecule. Whether a search finds such a form is partly chance, and can make similar precursors' binding differ by over 2 eV. The precursor's carbon has no sink in the model's main runs, so any that stays shuts the face, and limits the growth by assumption. A lack of deposition by the precursor alone, or a window's upper end, is therefore no sign that it's stable. In the other limit, if its carbon can also become graphite with no barrier, which may be too easy, the precursor alone first goes on depositing at 100 °C in rev-vdW-DF2. Only bare C atoms and chains become graphite, so any other fragments can jam the face, and delay that by over 100 K.", "rev-vdW-DF2": 323.0, "r²SCAN+rVV10": 323.0, "optB88-vdW": 323.0, "RPBE": 323.0}], "agreement": {"margin": 25.0, "all methods but RPBE": {"on_each_member's_sign": {"agree": 3, "disagree": 0}, "on_each_pair's_order": {"agree": 0, "disagree": 0, "too_close_to_tell": 3}}, "all methods": {"on_each_member's_sign": {"agree": 3, "disagree": 0}, "on_each_pair's_order": {"agree": 0, "disagree": 0, "too_close_to_tell": 3}}, "r²SCAN+rVV10 against rev-vdW-DF2": {"on_each_member's_sign": {"agree": 3, "disagree": 0}, "on_each_pair's_order": {"agree": 0, "disagree": 0, "too_close_to_tell": 3}, "mean_difference": 0.0, "mean_absolute_difference_as_percent_of_the_mean_size": 0.0, "mean_absolute_difference_in_changes_between_members_as_percent_of_their_mean_size": null}, "optB88-vdW against rev-vdW-DF2": {"on_each_member's_sign": {"agree": 3, "disagree": 0}, "on_each_pair's_order": {"agree": 0, "disagree": 0, "too_close_to_tell": 3}, "mean_difference": 0.0, "mean_absolute_difference_as_percent_of_the_mean_size": 0.0, "mean_absolute_difference_in_changes_between_members_as_percent_of_their_mean_size": null}}}, {"quantity": "the lowest temperature at which the precursor by itself goes on depositing if its carbon can also become graphite with no barrier, in K", "methods_and_checks": ["Our own mean-field simulations of thermal ALD on one face of the film, every 25 °C from 50 to 650 °C, with rate constants from plane-wave DFT: rev-vdW-DF2's structures and vibrations, and each functional's single points. Doses are 10 Pa of the precursor for 2 s and 100 Pa of each co-reactant for 10 s. optB88-vdW is close kin to rev-vdW-DF2, and RPBE has no dispersion, which can give a molecule a false barrier to landing. The model has only the film's own surface and buries free carbon only where a quantity says so, so it can miss the decomposition that ends a real window. It assumes that by-products never return, so that an uphill cycle can run, that a dose of Si or B limits itself, and that just one layer of a compound film can react in a cycle, and mixes freely. It also assumes that H and a co-reactant's own species don't crowd the precursor's, though in DFT's layers they do. Many windows rest on that, so a note gives rev-vdW-DF2's value with shared crowding where it differs. Each cycle has its own list of steps, whose choice can change a carbon-bearing precursor's growth hundreds of times, and decide whether there is any. A full layer can jam, since a step's products need their whole size in it, which can give a false lack of growth. Growth can be very sensitive to those sizes: making one residue 7% smaller cut one cycle's a hundredfold, and giving fragments that differ only in H their own sizes, in place of one, moved some onsets by over 200 K, in several functionals alike. Growth counts as the film's where it's near its composition, the precursor doesn't go on depositing with its residues, and no one foreign solid stays favoured, with over one atom a nm² of its foreign elements on the face, through all the doses (in unlimited growth, the precursor's) of the last cycle, or of most of the last ones where they swing. One usually is after some dose, so a real film may be impure. Growth doesn't count as self-limited where a longer dose of the precursor, or of a co-reactant with Al or Zn, was found to raise the deposit steeply, to several layers. All four functionals put every checked deposition from a halide, a carbonyl or RuO4 too far uphill, by about half of its enthalpy's mean size, so a lack of growth, or etching, may be false even where they agree. This model missed our pass mark against published processes (70% of each outcome right, and temperatures within 50 K, better than guessing their median and 75% in order). So did an earlier version, whose cases guided its changes. It ran at its own doses, on flat faces, and is fitted to no case, but wasn't built blind to any. Growth counted, self-limited or not, at any temperature that the paper tried, unless one foreign solid stayed favoured. The figures are rev-vdW-DF2's. Its new cases are too few for a pass. Of 6 processes that grew the metal, it grew it in 3, but all of those are just old cases with one more dose. In 6 that grew an oxide or a nitride, it grew no metal, but nothing else either. For 7 precursors, its temperatures of decomposition were a mean 219 K from the published ones (42% of the absolute temperature; +162 K with its sign), or 120 K (23%; +40 K) if their carbon can become graphite, against 85 K for guessing their median. Many of the published ones are only upper bounds, and one is disputed. On the old cases, which are no test of the changes, it grew the metal in 19 of the 24 that did (RPBE in 4, and rev-vdW-DF2 in 2 if every adsorbate crowds every other), and wrongly in 3 of the 11 that didn't. It was off by 78 K (16%; +58 K) in 18 lowest reported temperatures of growth, against 47 K for guessing, and by 267 K (50%; +255 K) in 8 of decomposition, or 126 K (24%; +37 K) with graphite, against 86 K. Temperatures outside 50 to 650 °C count as those ends, and without graphite 9 of the 15 precursors didn't decompose below 650 °C. Most of the processes that grew the metal burn the ligands of Ru, Rh or Ir, and none confirms the model's growth from a chloride, or of a silicide or an aluminide. The model also missed our pass mark on published processes for Co, Cu, Ni, Pt, W and four nitrides, with no silicide or aluminide among them. They were listed beforehand, but the model was then changed after runs on closely related cycles, and a few weren't calculated. In rev-vdW-DF2 it grew the metal in 13 of 15 that did (7 if every adsorbate crowds every other, and 4 in RPBE), though two of those were only a Cu precursor's own decomposition. The count stayed at 13 until more of nitrogen's steps were added, which made it 14, but that came after these results had been seen, so the gain is no test. It grew the metal in just 2 of 12 more that had been set aside as poorer tests. It grew a conducting nitride in 2 of 10 that did, and only from 450 °C. Of 28 that gave an oxide, another nitride or nothing, it wrongly grew the conductor in 11 (4 with that crowding), and nothing in 14. With O₂ or O₃ as the only co-reactant, all 12 processes of Co, Cu, Ni and W really gave oxides, but it gave the metal in 7. It was off by a mean 122 K (23% of the absolute temperature; +89 K with its sign) in 11 lowest reported temperatures of growth, most of all on the nitrides, against 79 K for guessing their median. In 11 temperatures of decomposition, many only bounds and none on Cu or Ni, it was off by 264 K (51%; +264 K), or 135 K (26%; +84 K) with graphite, against 66 K. Those figures count as 650 °C the 2 that didn't grow below that, and the 7 that didn't decompose (1 with graphite)."], "members": [{"member": "Rh(100)", "note": "No temperature can be given in RPBE. The precursor's carbon has no sink in the model's main runs, so any that stays shuts the face, and limits the growth by assumption. A lack of deposition by the precursor alone, or a window's upper end, is therefore no sign that it's stable. In the other limit, if its carbon can also become graphite with no barrier, which may be too easy, the precursor alone first goes on depositing at 275 °C in rev-vdW-DF2. Only bare C atoms and chains become graphite, so any other fragments can jam the face, and delay that by over 100 K.", "rev-vdW-DF2": 548.0, "r²SCAN+rVV10": 573.0, "optB88-vdW": 548.0}, {"member": "Rh(111)", "note": "No temperature can be given in RPBE. The precursor's carbon has no sink in the model's main runs, so any that stays shuts the face, and limits the growth by assumption. A lack of deposition by the precursor alone, or a window's upper end, is therefore no sign that it's stable. In the other limit, if its carbon can also become graphite with no barrier, which may be too easy, the precursor alone first goes on depositing at 375 °C in rev-vdW-DF2. Only bare C atoms and chains become graphite, so any other fragments can jam the face, and delay that by over 100 K.", "rev-vdW-DF2": 648.0, "r²SCAN+rVV10": 673.0, "optB88-vdW": 648.0}, {"member": "Rh(211)", "note": "No temperature can be given in RPBE. Perhaps lower in optB88-vdW. With shared crowding, 323 K. At 125 °C in rev-vdW-DF2; 475 °C in optB88-vdW the deposit rises in step with the precursor's dose, though the precursor alone deposits almost nothing. That run has only the shared steps, and may crowd the precursor's own O, N or Si differently, so either result may be false. In the model all sites are alike, and each fragment and top has the best place that was found, so on this face every site can act as the step's edge, and the terraces have no paths of their own. As the precursor lands, a ligand already lets go of much of its hold on the metal, so its binding includes that, and its first barriers aren't those of the whole molecule. Whether a search finds such a form is partly chance, and can make similar precursors' binding differ by over 2 eV. The precursor's carbon has no sink in the model's main runs, so any that stays shuts the face, and limits the growth by assumption. A lack of deposition by the precursor alone, or a window's upper end, is therefore no sign that it's stable. In the other limit, if its carbon can also become graphite with no barrier, which may be too easy, the precursor alone first goes on depositing at 100 °C in rev-vdW-DF2. Only bare C atoms and chains become graphite, so any other fragments can jam the face, and delay that by over 100 K.", "rev-vdW-DF2": 373.0, "r²SCAN+rVV10": 548.0, "optB88-vdW": 323.0}], "agreement": {"margin": 25.0, "all methods": {"on_each_member's_sign": {"agree": 3, "disagree": 0}, "on_each_pair's_order": {"agree": 2, "disagree": 0, "too_close_to_tell": 1}}, "r²SCAN+rVV10 against rev-vdW-DF2": {"on_each_member's_sign": {"agree": 3, "disagree": 0}, "on_each_pair's_order": {"agree": 2, "disagree": 0, "too_close_to_tell": 1}, "mean_difference": 75.0, "mean_absolute_difference_as_percent_of_the_mean_size": 14.3, "mean_absolute_difference_in_changes_between_members_as_percent_of_their_mean_size": 54.5}, "optB88-vdW against rev-vdW-DF2": {"on_each_member's_sign": {"agree": 3, "disagree": 0}, "on_each_pair's_order": {"agree": 3, "disagree": 0}, "mean_difference": -16.7, "mean_absolute_difference_as_percent_of_the_mean_size": 3.2, "mean_absolute_difference_in_changes_between_members_as_percent_of_their_mean_size": 18.2}}}, {"quantity": "the width of the film's window of self-limited growth up to 400 °C, in K (25 for each temperature in it)", "methods_and_checks": ["Our own mean-field simulations of thermal ALD on one face of the film, every 25 °C from 50 to 650 °C, with rate constants from plane-wave DFT: rev-vdW-DF2's structures and vibrations, and each functional's single points. Doses are 10 Pa of the precursor for 2 s and 100 Pa of each co-reactant for 10 s. optB88-vdW is close kin to rev-vdW-DF2, and RPBE has no dispersion, which can give a molecule a false barrier to landing. The model has only the film's own surface and buries free carbon only where a quantity says so, so it can miss the decomposition that ends a real window. It assumes that by-products never return, so that an uphill cycle can run, that a dose of Si or B limits itself, and that just one layer of a compound film can react in a cycle, and mixes freely. It also assumes that H and a co-reactant's own species don't crowd the precursor's, though in DFT's layers they do. Many windows rest on that, so a note gives rev-vdW-DF2's value with shared crowding where it differs. Each cycle has its own list of steps, whose choice can change a carbon-bearing precursor's growth hundreds of times, and decide whether there is any. A full layer can jam, since a step's products need their whole size in it, which can give a false lack of growth. Growth can be very sensitive to those sizes: making one residue 7% smaller cut one cycle's a hundredfold, and giving fragments that differ only in H their own sizes, in place of one, moved some onsets by over 200 K, in several functionals alike. Growth counts as the film's where it's near its composition, the precursor doesn't go on depositing with its residues, and no one foreign solid stays favoured, with over one atom a nm² of its foreign elements on the face, through all the doses (in unlimited growth, the precursor's) of the last cycle, or of most of the last ones where they swing. One usually is after some dose, so a real film may be impure. Growth doesn't count as self-limited where a longer dose of the precursor, or of a co-reactant with Al or Zn, was found to raise the deposit steeply, to several layers. All four functionals put every checked deposition from a halide, a carbonyl or RuO4 too far uphill, by about half of its enthalpy's mean size, so a lack of growth, or etching, may be false even where they agree. This model missed our pass mark against published processes (70% of each outcome right, and temperatures within 50 K, better than guessing their median and 75% in order). So did an earlier version, whose cases guided its changes. It ran at its own doses, on flat faces, and is fitted to no case, but wasn't built blind to any. Growth counted, self-limited or not, at any temperature that the paper tried, unless one foreign solid stayed favoured. The figures are rev-vdW-DF2's. Its new cases are too few for a pass. Of 6 processes that grew the metal, it grew it in 3, but all of those are just old cases with one more dose. In 6 that grew an oxide or a nitride, it grew no metal, but nothing else either. For 7 precursors, its temperatures of decomposition were a mean 219 K from the published ones (42% of the absolute temperature; +162 K with its sign), or 120 K (23%; +40 K) if their carbon can become graphite, against 85 K for guessing their median. Many of the published ones are only upper bounds, and one is disputed. On the old cases, which are no test of the changes, it grew the metal in 19 of the 24 that did (RPBE in 4, and rev-vdW-DF2 in 2 if every adsorbate crowds every other), and wrongly in 3 of the 11 that didn't. It was off by 78 K (16%; +58 K) in 18 lowest reported temperatures of growth, against 47 K for guessing, and by 267 K (50%; +255 K) in 8 of decomposition, or 126 K (24%; +37 K) with graphite, against 86 K. Temperatures outside 50 to 650 °C count as those ends, and without graphite 9 of the 15 precursors didn't decompose below 650 °C. Most of the processes that grew the metal burn the ligands of Ru, Rh or Ir, and none confirms the model's growth from a chloride, or of a silicide or an aluminide. The model also missed our pass mark on published processes for Co, Cu, Ni, Pt, W and four nitrides, with no silicide or aluminide among them. They were listed beforehand, but the model was then changed after runs on closely related cycles, and a few weren't calculated. In rev-vdW-DF2 it grew the metal in 13 of 15 that did (7 if every adsorbate crowds every other, and 4 in RPBE), though two of those were only a Cu precursor's own decomposition. The count stayed at 13 until more of nitrogen's steps were added, which made it 14, but that came after these results had been seen, so the gain is no test. It grew the metal in just 2 of 12 more that had been set aside as poorer tests. It grew a conducting nitride in 2 of 10 that did, and only from 450 °C. Of 28 that gave an oxide, another nitride or nothing, it wrongly grew the conductor in 11 (4 with that crowding), and nothing in 14. With O₂ or O₃ as the only co-reactant, all 12 processes of Co, Cu, Ni and W really gave oxides, but it gave the metal in 7. It was off by a mean 122 K (23% of the absolute temperature; +89 K with its sign) in 11 lowest reported temperatures of growth, most of all on the nitrides, against 79 K for guessing their median. In 11 temperatures of decomposition, many only bounds and none on Cu or Ni, it was off by 264 K (51%; +264 K), or 135 K (26%; +84 K) with graphite, against 66 K. Those figures count as 650 °C the 2 that didn't grow below that, and the 7 that didn't decompose (1 with graphite)."], "members": [{"member": "Rh(100)", "note": "With shared crowding, 225 K. The precursor's own deposition leaves 150 K of rev-vdW-DF2's window if its carbon can also become graphite with no barrier. At 275 °C rev-vdW-DF2 favours solid C after Rh(MeCp)(chd), by 0.66 eV an atom; and RhO2 after O2, by 0.46 eV an atom. The model keeps such atoms on top, for another dose to remove, so a real film may be less pure, or that solid. The precursor's carbon has no sink in the model's main runs, so any that stays shuts the face, and limits the growth by assumption. A lack of deposition by the precursor alone, or a window's upper end, is therefore no sign that it's stable. In the other limit, if its carbon can also become graphite with no barrier, which may be too easy, the precursor alone first goes on depositing at 275 °C in rev-vdW-DF2. Only bare C atoms and chains become graphite, so any other fragments can jam the face, and delay that by over 100 K. RhO2 leaves as fast as its vapour pressure in the model allows at 350 to 425 °C in RPBE. That rate is an upper bound, and the pressure can be several powers of ten off, so any etching, onset or end of growth there is unsure. At 200 °C in optB88-vdW the cycles don't settle, but swing, and their mean is given. Such swings need the model's uniform layer, and may not be real. Up to 400 °C the film is etched as RhO2 in only some functionals (375 to 400 °C in RPBE), so that may be their error. At 375 °C that gas's vapour pressure is about 1e-17 Pa in rev-vdW-DF2, 1e-23 Pa in r²SCAN+rVV10, 1e-18 Pa in optB88-vdW and 1e-5 Pa in RPBE. Near or below the simulated amounts of O*, DFT's layers rebuild the face or react, so their saturation is unsure, and a real face may go on reacting.", "rev-vdW-DF2": 275.0, "r²SCAN+rVV10": 300.0, "optB88-vdW": 275.0, "RPBE": 0.0}, {"member": "Rh(111)", "note": "With shared crowding, 150 K. The precursor's own deposition leaves 275 K of rev-vdW-DF2's window if its carbon can also become graphite with no barrier. At 250 °C rev-vdW-DF2 favours solid C after Rh(MeCp)(chd), by 0.98 eV an atom; and RhO2 after O2, by 0.38 eV an atom. The model keeps such atoms on top, for another dose to remove, so a real film may be less pure, or that solid. The precursor's carbon has no sink in the model's main runs, so any that stays shuts the face, and limits the growth by assumption. A lack of deposition by the precursor alone, or a window's upper end, is therefore no sign that it's stable. In the other limit, if its carbon can also become graphite with no barrier, which may be too easy, the precursor alone first goes on depositing at 375 °C in rev-vdW-DF2. Only bare C atoms and chains become graphite, so any other fragments can jam the face, and delay that by over 100 K. RhO2 leaves as fast as its vapour pressure in the model allows at 350 to 400 °C in RPBE. That rate is an upper bound, and the pressure can be several powers of ten off, so any etching, onset or end of growth there is unsure. At 150 °C in r²SCAN+rVV10 the cycles don't settle, but swing, and their mean is given. Such swings need the model's uniform layer, and may not be real. Up to 400 °C the film is etched as RhO2 in only some functionals (375 to 400 °C in RPBE), so that may be their error. At 375 °C that gas's vapour pressure is about 1e-17 Pa in rev-vdW-DF2, 1e-23 Pa in r²SCAN+rVV10, 1e-18 Pa in optB88-vdW and 1e-5 Pa in RPBE.", "rev-vdW-DF2": 325.0, "r²SCAN+rVV10": 275.0, "optB88-vdW": 325.0, "RPBE": 0.0}, {"member": "Rh(211)", "note": "With shared crowding, 25 K. The precursor's own deposition leaves 75 K of rev-vdW-DF2's window if its carbon can also become graphite with no barrier. At 250 °C rev-vdW-DF2 favours solid C after Rh(MeCp)(chd), by 0.93 eV an atom; and RhO2 after O2, by 0.48 eV an atom. The model keeps such atoms on top, for another dose to remove, so a real film may be less pure, or that solid. At 125 °C in rev-vdW-DF2; 475 °C in optB88-vdW the deposit rises in step with the precursor's dose, though the precursor alone deposits almost nothing. That run has only the shared steps, and may crowd the precursor's own O, N or Si differently, so either result may be false. In the model all sites are alike, and each fragment and top has the best place that was found, so on this face every site can act as the step's edge, and the terraces have no paths of their own. As the precursor lands, a ligand already lets go of much of its hold on the metal, so its binding includes that, and its first barriers aren't those of the whole molecule. Whether a search finds such a form is partly chance, and can make similar precursors' binding differ by over 2 eV. The precursor's carbon has no sink in the model's main runs, so any that stays shuts the face, and limits the growth by assumption. A lack of deposition by the precursor alone, or a window's upper end, is therefore no sign that it's stable. In the other limit, if its carbon can also become graphite with no barrier, which may be too easy, the precursor alone first goes on depositing at 100 °C in rev-vdW-DF2. Only bare C atoms and chains become graphite, so any other fragments can jam the face, and delay that by over 100 K. RhO2 leaves as fast as its vapour pressure in the model allows at 350 to 425 °C in RPBE. That rate is an upper bound, and the pressure can be several powers of ten off, so any etching, onset or end of growth there is unsure. Growth counts as self-limited at 500 to 550 °C in optB88-vdW, though it's unlimited at a lower temperature. Only thresholds tell the two apart, so it may still rise in step with the dose. Growth counts as self-limited at 175 to 250 and 350 to 425 °C in rev-vdW-DF2, but may not be saturated, since at up to 100 K less the deposit rises steeply with a longer dose. At 50 °C in RPBE the cycles don't settle, but swing, and their mean is given. Such swings need the model's uniform layer, and may not be real. Up to 400 °C the film is etched as RhO2 in only some functionals (375 to 400 °C in RPBE), so that may be their error. At 375 °C that gas's vapour pressure is about 1e-17 Pa in rev-vdW-DF2, 1e-23 Pa in r²SCAN+rVV10, 1e-18 Pa in optB88-vdW and 1e-5 Pa in RPBE. Near or below the simulated amounts of O*, DFT's layers rebuild the face or react, so their saturation is unsure, and a real face may go on reacting.", "rev-vdW-DF2": 200.0, "r²SCAN+rVV10": 250.0, "optB88-vdW": 0.0, "RPBE": 0.0}], "agreement": {"margin": 25.0, "all methods but RPBE": {"on_each_member's_sign": {"agree": 2, "disagree": 0, "too_close_to_tell": 1}, "on_each_pair's_order": {"agree": 1, "disagree": 0, "too_close_to_tell": 2}}, "all methods": {"on_each_member's_sign": {"agree": 0, "disagree": 0, "too_close_to_tell": 3}, "on_each_pair's_order": {"agree": 0, "disagree": 0, "too_close_to_tell": 3}}, "r²SCAN+rVV10 against rev-vdW-DF2": {"on_each_member's_sign": {"agree": 3, "disagree": 0}, "on_each_pair's_order": {"agree": 1, "disagree": 0, "too_close_to_tell": 2}, "mean_difference": 8.33, "mean_absolute_difference_as_percent_of_the_mean_size": 15.6, "mean_absolute_difference_in_changes_between_members_as_percent_of_their_mean_size": 80.0}, "optB88-vdW against rev-vdW-DF2": {"on_each_member's_sign": {"agree": 2, "disagree": 0, "too_close_to_tell": 1}, "on_each_pair's_order": {"agree": 3, "disagree": 0}, "mean_difference": -66.7, "mean_absolute_difference_as_percent_of_the_mean_size": 25.0, "mean_absolute_difference_in_changes_between_members_as_percent_of_their_mean_size": 160.0}, "RPBE against rev-vdW-DF2": {"on_each_member's_sign": {"agree": 0, "disagree": 0, "too_close_to_tell": 3}, "on_each_pair's_order": {"agree": 0, "disagree": 0, "too_close_to_tell": 3}, "mean_difference": -267.0, "mean_absolute_difference_as_percent_of_the_mean_size": 100.0, "mean_absolute_difference_in_changes_between_members_as_percent_of_their_mean_size": 100.0}}}]}